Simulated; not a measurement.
{"material": "Fm-3m Ir₂P(110) on Fd-3m La₂Hf₂O₇(110)", "family": "metals on semiconductors and insulators", "design": {"substrate": "La2Hf2O7", "film": "Ir2P", "fit": 1}, "method": "One abrupt interface between two stoichiometric slabs in vacuum, at 0 K, with the film strained to the substrate. Indices are on the axes of each space group's standard setting. Each crystal was relaxed beforehand in r²SCAN+rVV10 in VASP. The learned potential PET-MAD ranked its faces and endings, and with D3 chose the arrangement, and but for magnetic metals and some other magnets set the film's thinning and inner displacements and each slab's far face, which DFT holds as they are. r²SCAN+rVV10 in our DFT code (PAW, 480 eV, dipole correction) relaxed up to 6 Å on each side of the interface, and the same atoms of each slab alone, for up to three pairs of endings. The values are those of the pair with the highest work of separation less the cost of its two cuts, which is the potential's less what the bare slabs gain in DFT. Band edges are those of the unstrained bulk crystals in HSE06, plus any spin–orbit shift from r²SCAN in VASP, lined up by the atoms' potentials in each slab's middle, and followed to the interface along any field there.", "check_against_measurements": {"summary": "The barriers were compared with published measurements on 249 pairs, whatever face was measured and with a pair's two barriers related by its measured gap, and were 0.45 eV off for electrons and 0.53 for holes (root mean square), with the largest misses on wide gaps. Their differences between two substrates under one metal beat predicting none, though for electrons only narrowly without the gaps of over 5 eV, but those between two metals on one substrate didn't: they were 0.44 eV off against 0.38, though 70% of those measured at 0.2 eV or more had the right sign. The works were compared with those of 62 pairs, mostly from liquid drops on ceramics or glass and then raised by 28% (the median by which the solid metals' calculated surface energies exceed their liquids' measured surface tensions), and were 0.76 J/m² too high on average, most of all on nitrides, SiC and diamond, and their differences were worse than predicting none (1.04 against 0.54 J/m²). The dipole is unchecked. Where two metals' barriers were calculated to differ by 0.65 eV or more, the measured difference was typically a third of that, so a ranking of metals is the calculation's, and may not hold in real contacts. The 25 electron barriers that were calculated at 0.6 eV or less, with 1.5 eV or more for holes, were 0.5 eV too low on average. About a fifth of the library was added after this comparison: most of its magnets, ordered alloys and semimetals, every crystal of over 24 atoms, and those with Pr, Nd or a noble gas. Eleven electron barriers with those metals, seven of them Cr's, were then 0.77 eV off, or 0.43 without Cr on BN, which was 2.2 eV too low. Three more were stopped unfinished.", "properties": {"electron barrier": {"bar": "missed, with an error in a change of substrate of 0.63 eV, against a bar of 0.40 and 1.31 for predicting no change", "least_change_taken_as_resolved": "0.65 eV"}, "hole barrier": {"bar": "missed, with an error in a change of substrate of 0.80 eV, against a bar of 0.40 and 1.71 for predicting no change", "least_change_taken_as_resolved": "0.8 eV"}}, "failed": {"a barrier's change between two metals on one substrate": "an error of 0.44 eV, against a bar of 0.40 and 0.38 for predicting no change", "work of separation": "an error in a change of 1.04 J/m², against a bar of 0.45 and 0.54 for predicting no change"}}, "known_limit": "Against measurements of liquid metals on crystals with a gap, this method's works of separation did worse than predicting no change. They are those of ideal, clean faces, and can be many times the measured ones, above all on diamond, SiC and nitrides. Our DFT code often warns that a k-mesh, which is shifted off Γ, lacks the crystal's symmetry. For 107 bulk crystals with that warning, the HSE06 gaps were within 0.1 eV of VASP's. Its effect on the slabs is untested.", "warnings": ["Nothing tests how far the two crystals would react in time, or whether this interface could be grown. Other faces, endings or oxygen contents can give very different values."], "caution": "Some of these results are doubtful; see the notes after them.", "substrate": {"formula": "La2Hf2O7", "space_group": "Fd-3m", "lattice_lengths_A": [10.736, 10.736, 10.736], "face": "(110)", "cells_in_the_ending": 1, "outer_planes_before_relaxing": "O₂, LaHf at 0.3 Å, O₂ at 0.7 Å, La₂Hf₂O₆ at 2.2 Å (the cut goes through a plane of O₄, and leaves it partly filled, with O₂)", "on_the_relaxed_bare_face": "each element's outermost atom lies at a depth of 0.0 Å for O, 0.2 Å for La and 0.3 Å for Hf", "hse06_gap_eV": 5.9, "r2scan_rvv10_gap_without_spin_orbit_coupling_eV": 4.76, "spin_orbit_coupling_included": true, "bare_ionisation_energy_eV": 6.66, "bare_electron_affinity_eV": 0.76}, "film": {"formula": "Ir2P", "space_group": "Fm-3m", "lattice_lengths_A": [5.531, 5.531, 5.531], "face": "(110)", "cells_in_the_ending": 1, "outer_planes_before_relaxing": "Ir₂P, Ir₂P at 2.0 Å", "on_the_relaxed_bare_face": "each element's outermost atom lies at a depth of 0.0 Å for P and 0.0 Å for Ir", "note": "The lattice lengths are the unstrained crystal's, and the bare levels the strained film's.", "bare_work_function_eV": 5.14}, "fit": "4 cells of Ir₂P(110) on 1 of La₂Hf₂O₇(110), with [1-10] along [1-10], in 81.5 Å² and 182 atoms; the film is strained by −2.9% and −2.9% in the plane and +3.1% along its normal", "values": {"electron_barrier_eV": 2.52, "hole_barrier_eV": 3.38, "work_of_separation_J_per_m2": 1.02, "shortest_distance_across_A": 2.08, "interface_dipole_eV": 1.86}, "standard_errors": {}, "definitions": {"electron_barrier_eV": "The substrate's conduction edge less the Fermi level.", "hole_barrier_eV": "The Fermi level less the substrate's valence edge.", "work_of_separation_J_per_m2": "The energy to part the interface into two relaxed slabs, with the film still strained.", "shortest_distance_across_A": "The shortest distance between an atom of the substrate and one of the film.", "interface_dipole_eV": "How far joining raises the film's levels against the substrate's, from where a common vacuum level puts them."}, "search": ["the learned potential PET-MAD, with D3's dispersion, relaxed 32 placings, and has a work of separation of 1.05 J/m² for this one", "La₂Hf₂O₇ ends, before relaxing and in one cell of its face, in O₂, LaHf at 0.3 Å, O₂ at 0.7 Å, La₂Hf₂O₆ at 2.2 Å (the cut goes through a plane of O₄, and leaves it partly filled, with O₂)", "Ir₂P ends, before relaxing and in one cell of its face, in Ir₂P, Ir₂P at 2.0 Å"], "other_endings": [], "bonding": "shortest distance across 2.08 Å (Ir–O, the film's atom first); contacts within 1.17 times their covalent radii and 0.7 Å of both atoms' shortest: Ir–O 4.9 per nm² at 2.08–2.25 Å, P–La 2.5 per nm² at 3.40–3.58 Å", "structure": {"cell_A": [[7.592, 0.0, 0.0], [0.0, 10.736, 0.0], [0.0, 0.0, 44.8]], "symbols": "O O La Hf O O La La Hf Hf O O O O O O O O O O La La Hf Hf O O O O La La Hf Hf O O O O O O O O O O La La Hf Hf O O O O La La Hf Hf O O O O O O O O O O La La Hf Hf O O O O La La Hf Hf O O O O O O O O O O La La Hf Hf O O O O La La Hf Hf O O O O O O O O La Hf O O Ir Ir P Ir Ir P Ir Ir P Ir Ir P Ir Ir P Ir Ir P Ir Ir P Ir Ir P Ir Ir P Ir Ir P Ir Ir P Ir Ir P Ir Ir P Ir Ir P Ir Ir P Ir Ir P Ir Ir P Ir Ir P Ir Ir P Ir Ir P Ir Ir P Ir Ir P Ir Ir P Ir Ir P", "substrate_atoms": 110, "positions_from_the_learned_potential_A": [[5.9, 8.11, 6.76], [1.69, 8.11, 6.75], [3.79, 9.57, 6.96], [7.59, 9.23, 7.1], [1.48, 0.01, 7.31], [6.12, 0.01, 7.31], [1.92, 6.7, 8.73], [5.67, 6.7, 8.72], [1.8, 1.2, 8.92], [5.79, 1.2, 8.92], [3.79, 8.3, 8.78], [0.0, 5.51, 8.86], [0.0, 2.12, 8.85], [3.8, 0.72, 8.59], [0.0, 8.55, 8.91], [3.8, 5.18, 8.83], [1.58, 10.7, 10.42], [2.26, 2.7, 10.28], [5.34, 2.7, 10.28], [6.01, 10.7, 10.42], [7.59, 4.04, 10.58], [3.8, 9.26, 10.82], [7.59, 9.32, 10.81], [3.79, 4.1, 10.61], [6.01, 8.07, 11.09], [5.35, 5.36, 11.1], [2.24, 5.36, 11.1], [1.58, 8.07, 11.09], [5.69, 1.34, 12.63], [1.9, 1.34, 12.63], [5.69, 6.71, 12.63], [1.9, 6.71, 12.63], [7.59, 2.68, 12.63], [3.8, 10.74, 12.63], [3.8, 7.57, 12.63], [0.0, 5.85, 12.63], [3.8, 3.16, 12.63], [0.0, 10.26, 12.63], [5.35, 5.37, 14.18], [6.03, 8.05, 14.18], [1.56, 8.05, 14.18], [2.24, 5.37, 14.18], [3.8, 9.39, 14.52], [0.0, 4.03, 14.52], [3.8, 4.03, 14.52], [0.0, 9.39, 14.52], [2.24, 2.68, 14.86], [1.56, 10.74, 14.86], [6.03, 10.74, 14.86], [5.35, 2.68, 14.86], [1.9, 6.71, 16.42], [5.69, 6.71, 16.42], [1.9, 1.34, 16.42], [5.69, 1.34, 16.42], [3.8, 8.05, 16.42], [0.0, 5.37, 16.42], [0.0, 2.2, 16.42], [3.8, 0.48, 16.42], [0.0, 8.53, 16.42], [3.8, 4.89, 16.42], [1.56, 0.0, 17.98], [2.24, 2.68, 17.98], [5.35, 2.68, 17.98], [6.03, 0.0, 17.98], [0.0, 4.03, 18.32], [3.8, 9.39, 18.32], [0.0, 9.39, 18.32], [3.8, 4.03, 18.32], [6.03, 8.05, 18.66], [5.35, 5.37, 18.66], [2.24, 5.37, 18.66], [1.56, 8.05, 18.66], [5.68, 1.4, 20.18], [1.92, 1.4, 20.18], [5.71, 6.67, 20.2], [1.88, 6.67, 20.2], [7.59, 2.71, 20.25], [3.79, 0.03, 20.19], [3.8, 7.57, 20.21], [0.0, 5.87, 20.17], [3.79, 3.16, 20.25], [0.0, 10.29, 20.23], [5.37, 5.33, 21.72], [6.05, 8.04, 21.76], [1.55, 8.04, 21.76], [2.22, 5.33, 21.72], [3.79, 9.25, 21.98], [7.59, 4.01, 22.28], [3.8, 4.09, 22.24], [7.59, 9.34, 22.07], [2.25, 2.71, 22.59], [1.62, 10.71, 22.46], [5.97, 10.71, 22.46], [5.34, 2.71, 22.59], [1.94, 6.66, 24.03], [5.65, 6.66, 24.03], [1.83, 1.25, 23.93], [5.77, 1.25, 23.93], [3.8, 8.19, 23.94], [0.0, 5.5, 23.94], [7.59, 2.12, 24.01], [3.8, 0.79, 24.28], [7.59, 8.75, 24.01], [3.8, 5.16, 23.97], [1.49, 0.11, 25.66], [6.1, 0.1, 25.66], [3.79, 9.59, 25.83], [0.0, 9.33, 25.93], [5.86, 8.14, 25.91], [1.73, 8.14, 25.91], [3.79, 2.8, 38.0], [7.59, 5.56, 38.0], [1.9, 4.18, 38.05], [1.9, 5.51, 36.01], [1.9, 2.85, 36.02], [7.59, 6.86, 36.04], [7.59, 2.83, 34.02], [3.79, 5.53, 34.02], [1.9, 4.18, 34.01], [1.9, 5.52, 32.03], [1.89, 2.84, 32.03], [7.59, 6.89, 32.04], [7.59, 2.83, 30.05], [7.59, 5.52, 30.08], [1.91, 4.17, 30.04], [1.91, 5.45, 28.08], [1.93, 2.89, 28.06], [7.59, 6.74, 28.1], [3.79, 8.17, 38.0], [7.59, 0.19, 38.0], [1.9, 9.55, 38.05], [1.9, 0.14, 36.01], [1.9, 8.22, 36.02], [7.59, 1.5, 36.04], [7.59, 8.19, 34.02], [3.79, 0.16, 34.02], [1.9, 9.55, 34.01], [1.91, 0.14, 31.97], [1.9, 8.23, 32.0], [7.59, 1.47, 32.02], [7.59, 8.2, 30.02], [7.59, 0.16, 29.97], [1.89, 9.56, 29.89], [1.82, 0.17, 27.84], [1.86, 8.17, 27.95], [0.0, 1.63, 28.05], [7.59, 2.8, 38.0], [3.79, 5.56, 38.0], [5.69, 4.18, 38.05], [5.69, 5.51, 36.01], [5.69, 2.85, 36.02], [3.8, 6.86, 36.04], [3.79, 2.83, 34.02], [7.59, 5.53, 34.02], [5.69, 4.18, 34.01], [5.69, 5.52, 32.03], [5.69, 2.84, 32.03], [3.79, 6.89, 32.03], [3.8, 2.81, 30.05], [3.8, 5.53, 30.07], [5.68, 4.17, 30.04], [5.67, 5.45, 28.08], [5.66, 2.89, 28.06], [3.79, 6.81, 28.05], [7.59, 8.17, 38.0], [3.79, 0.19, 38.0], [5.69, 9.55, 38.05], [5.69, 0.14, 36.01], [5.69, 8.22, 36.02], [3.8, 1.5, 36.04], [3.79, 8.19, 34.02], [7.59, 0.16, 34.02], [5.69, 9.55, 34.01], [5.68, 0.14, 31.97], [5.69, 8.23, 32.0], [3.79, 1.49, 32.02], [3.79, 8.2, 29.98], [3.79, 0.16, 29.89], [5.7, 9.56, 29.89], [5.77, 0.18, 27.84], [5.73, 8.17, 27.95], [3.8, 1.51, 27.95]], "relaxed_positions_A": [[5.9, 8.11, 6.76], [1.69, 8.11, 6.75], [3.79, 9.57, 6.96], [7.59, 9.23, 7.1], [1.48, 0.01, 7.31], [6.12, 0.01, 7.31], [1.92, 6.7, 8.73], [5.67, 6.7, 8.72], [1.8, 1.2, 8.92], [5.79, 1.2, 8.92], [3.79, 8.3, 8.78], [0.0, 5.51, 8.86], [0.0, 2.12, 8.85], [3.8, 0.72, 8.59], [0.0, 8.55, 8.91], [3.8, 5.18, 8.83], [1.58, 10.7, 10.42], [2.26, 2.7, 10.28], [5.34, 2.7, 10.28], [6.01, 10.7, 10.42], [7.59, 4.04, 10.58], [3.8, 9.26, 10.82], [7.59, 9.32, 10.81], [3.79, 4.1, 10.61], [6.01, 8.07, 11.09], [5.35, 5.36, 11.1], [2.24, 5.36, 11.1], [1.58, 8.07, 11.09], [5.69, 1.34, 12.63], [1.9, 1.34, 12.63], [5.69, 6.71, 12.63], [1.9, 6.71, 12.63], [7.59, 2.68, 12.63], [3.8, 10.74, 12.63], [3.8, 7.57, 12.63], [0.0, 5.85, 12.63], [3.8, 3.16, 12.63], [0.0, 10.26, 12.63], [5.35, 5.37, 14.18], [6.03, 8.05, 14.18], [1.56, 8.05, 14.18], [2.24, 5.37, 14.18], [3.8, 9.39, 14.52], [0.0, 4.03, 14.52], [3.8, 4.03, 14.52], [0.0, 9.39, 14.52], [2.24, 2.68, 14.86], [1.56, 10.74, 14.86], [6.03, 10.74, 14.86], [5.35, 2.68, 14.86], [1.9, 6.71, 16.42], [5.69, 6.71, 16.42], [1.9, 1.34, 16.42], [5.69, 1.34, 16.42], [3.8, 8.05, 16.42], [0.0, 5.37, 16.42], [0.0, 2.2, 16.42], [3.8, 0.48, 16.42], [0.0, 8.53, 16.42], [3.8, 4.89, 16.42], [1.56, 0.0, 17.98], [2.24, 2.68, 17.98], [5.35, 2.68, 17.98], [6.03, 0.0, 17.98], [0.0, 4.03, 18.32], [3.8, 9.39, 18.32], [0.0, 9.39, 18.32], [3.8, 4.03, 18.32], [6.03, 8.05, 18.66], [5.35, 5.37, 18.66], [2.24, 5.37, 18.66], [1.56, 8.05, 18.66], [5.68, 1.41, 20.19], [1.92, 1.41, 20.19], [5.71, 6.67, 20.21], [1.88, 6.67, 20.21], [7.59, 2.71, 20.25], [3.8, 0.03, 20.19], [3.8, 7.57, 20.22], [-0.0, 5.87, 20.17], [3.8, 3.17, 20.25], [-0.0, 10.29, 20.23], [5.37, 5.33, 21.74], [6.05, 8.04, 21.76], [1.55, 8.04, 21.76], [2.22, 5.33, 21.74], [3.8, 9.26, 21.99], [7.59, 4.01, 22.29], [3.8, 4.1, 22.25], [7.59, 9.33, 22.07], [2.25, 2.7, 22.58], [1.61, 10.71, 22.46], [5.98, 10.71, 22.46], [5.34, 2.7, 22.58], [1.93, 6.67, 24.03], [5.66, 6.67, 24.03], [1.82, 1.24, 23.92], [5.77, 1.24, 23.92], [3.8, 8.19, 23.95], [0.0, 5.5, 23.96], [7.59, 2.11, 24.0], [3.8, 0.77, 24.24], [7.59, 8.71, 24.0], [3.8, 5.15, 23.98], [1.48, 0.09, 25.63], [6.12, 0.09, 25.63], [3.8, 9.6, 25.82], [-0.0, 9.33, 25.91], [5.86, 8.15, 25.92], [1.73, 8.15, 25.92], [3.79, 2.79, 38.07], [7.59, 5.55, 38.07], [1.9, 4.18, 38.11], [1.9, 5.5, 36.08], [1.9, 2.85, 36.08], [7.59, 6.86, 36.11], [7.59, 2.82, 34.09], [3.79, 5.53, 34.09], [1.9, 4.17, 34.08], [1.9, 5.51, 32.09], [1.89, 2.84, 32.09], [7.59, 6.89, 32.08], [7.59, 2.82, 30.08], [7.59, 5.51, 30.11], [1.91, 4.17, 30.13], [1.91, 5.45, 28.11], [1.93, 2.89, 28.12], [7.59, 6.78, 28.16], [3.79, 8.16, 38.07], [7.59, 0.19, 38.07], [1.9, 9.54, 38.11], [1.9, 0.13, 36.08], [1.9, 8.21, 36.08], [7.59, 1.49, 36.11], [7.59, 8.19, 34.09], [3.79, 0.16, 34.09], [1.9, 9.54, 34.08], [1.92, 0.14, 32.01], [1.91, 8.22, 32.06], [7.59, 1.46, 32.06], [7.59, 8.19, 30.06], [7.59, 0.16, 30.0], [1.89, 9.56, 29.94], [1.83, 0.16, 27.85], [1.86, 8.2, 28.0], [-0.0, 1.59, 28.1], [7.59, 2.79, 38.07], [3.79, 5.55, 38.07], [5.69, 4.18, 38.11], [5.69, 5.5, 36.08], [5.69, 2.85, 36.08], [3.8, 6.86, 36.11], [3.79, 2.82, 34.09], [7.59, 5.53, 34.09], [5.69, 4.17, 34.08], [5.69, 5.52, 32.09], [5.7, 2.84, 32.09], [3.79, 6.89, 32.07], [3.79, 2.81, 30.1], [3.79, 5.52, 30.1], [5.68, 4.17, 30.13], [5.68, 5.45, 28.11], [5.66, 2.89, 28.12], [3.79, 6.83, 28.1], [7.59, 8.16, 38.07], [3.79, 0.19, 38.07], [5.69, 9.54, 38.11], [5.69, 0.13, 36.08], [5.69, 8.21, 36.08], [3.8, 1.49, 36.11], [3.79, 8.19, 34.09], [7.59, 0.16, 34.09], [5.69, 9.54, 34.08], [5.67, 0.14, 32.01], [5.68, 8.22, 32.06], [3.79, 1.48, 32.05], [3.79, 8.19, 30.01], [3.79, 0.16, 29.89], [5.7, 9.56, 29.94], [5.76, 0.16, 27.85], [5.73, 8.2, 28.0], [3.79, 1.49, 27.97]], "largest_force_eV_per_A": 0.035}, "notes_on_the_results": {"warnings": ["La₂Hf₂O₇'s bare levels, and so the dipole, are those of its partly filled plane, and may be far from a real surface's. So may the line-up, where the crystals hardly bond."]}, "run_times": ["structure search with the learned potential PET-MAD and D3 (182 atoms): 534 s on 16 vCPUs (AMD EPYC).", "r²SCAN+rVV10 potentials and edges of a bulk crystal in our DFT code (22 atoms): 9 s on 16 vCPUs (AMD EPYC).", "HSE06 band edges of a bulk crystal in our DFT code (22 atoms): 20 s on 60 vCPUs (AMD EPYC).", "r²SCAN+rVV10 relaxation of a slab in our DFT code, 3 runs (72 to 182 atoms): 65 to 476 s each on 16 vCPUs (AMD EPYC).", "r²SCAN+rVV10 single point of a slab in our DFT code (182 atoms): 276 s on 60 vCPUs (Intel Xeon).", "r²SCAN+rVV10 single point of a slab in our DFT code, 2 runs (72 to 110 atoms): 61 to 152 s each on 16 vCPUs (AMD EPYC, Intel Xeon)."]}